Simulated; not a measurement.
{"formula": "Pt15AlSn4", "space_group": "P4/mmm", "property": "Bader charges", "method": {"name": "r²SCAN, with Bader's analysis of the density", "program": "our DFT code", "known_error": "In our tests on over 100 crystals, our DFT code's and VASP's mean charges of an element differed by 0.01 e in the median, and by about 0.3 e at most, in perchlorates, where our DFT code's match a calculation with all the electrons."}, "notes": ["Sites are numbered by element in the order of the structure's list, and are given only where an element's atoms differ by 0.05 e or more.", "A Bader charge is not an oxidation state: in a salt it's usually smaller, and in an alloy it also counts how the atoms share the space.", "Our own script averages the atoms' charges, and gives any maximum of the density on a bond between two like atoms of a non-metal or metalloid to those atoms.", "Electrons between the atoms, as in an electride, count as an atom's unless the density has a maximum there.", "The values leave out spin–orbit coupling."], "values": {"mean_charges_e": {"Pt": -0.47, "Al": 2.15, "Sn": 1.24}, "charges_of_unlike_sites_e": {"Pt1": -0.53, "Pt2": -0.41, "Pt3": -0.45, "Pt4": -0.43, "Pt5": -0.6, "Pt6": -0.4}, "mean_basin_volumes_Å3": {"Pt": 17.4, "Al": 5.3, "Sn": 13.5}}, "structure": {"cell": {"a": 3.996, "c": 20.022}, "sites": [["Pt", "1a", 0, 0, 0], ["Pt", "2e", 0, 0.5, 0.5], ["Pt", "2g", 0, 0, 0.1962], ["Pt", "2g", 0, 0, 0.3987], ["Pt", "4i", 0, 0.5, 0.0934], ["Pt", "4i", 0, 0.5, 0.2971], ["Al", "1c", 0.5, 0.5, 0], ["Sn", "2h", 0.5, 0.5, 0.1943], ["Sn", "2h", 0.5, 0.5, 0.3982]], "relaxed_in": "r²SCAN", "starting_structure": "a guess, made by putting other elements into a known structure and scaling its cell"}, "ground_state": {"method": "r²SCAN", "program": "our DFT code", "energy_above_hull_meV_per_atom": 0, "magnetic_order": "none"}, "notes_on_the_results": {"notes": ["The remaining notes are on the crystal's structure and ground state.", "Spin–orbit coupling takes the ground state's density of states at the Fermi level from 0.31 to 0.39 per eV per atom."]}, "run_times": {"this_property": ["Our DFT code, r²SCAN single point with Bader charges (20 atoms, 676 k-points): 46 s on 16 vCPUs (Intel Xeon)."]}}